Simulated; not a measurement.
{"formula": "SmPoCl", "space_group": "P4/nmm", "property": "band gap", "method": {"name": "HSE06, without phonons or spin–orbit coupling", "program": "our DFT code", "known_error": "We have no test on a narrow gap among heavy atoms with 4f electrons in the core, and in our tests on 56 compounds of Tl, Pb or Bi, HSE06 without spin–orbit coupling missed the measured gap by 0.5 eV on average, and was usually too wide."}, "notes": ["Spin–orbit coupling, which is left out, may narrow or close this gap.", "In our tests on 27 insulators with polonium, it took 0.7 eV off the gap in the median, and up to 1.5.", "Real 4f levels can lie within the gap, and absorb light below it.", "The gap with spin–orbit coupling isn't calculated, since our PAW files with 4f electrons in the core are only scalar-relativistic.", "The remaining notes are on the crystal's structure and ground state.", "Nearly all the compounds of Po from which the hull is built are copies of like elements' compounds, so a missing competing phase is likelier than usual.", "Sm is calculated as trivalent, with its 4f electrons held in the core, so their moment and levels are left out. Its PAW file is pslibrary's, regenerated with an added f projector that was set by agreement with VASP.", "Sm's empty 4f level may really lie below the conduction band, and narrow the gap."], "caution": "The crystal's structure or ground state is in some doubt; see the notes after the results.", "values": {"band_gap_eV": 0.77, "gap_type": "direct", "valence_top_at": "Γ", "conduction_bottom_at": "Γ", "least_direct_gap_eV": 0.77, "band_gap_with_spin_orbit_eV": null}, "structure": {"origin_choice": 2, "cell": {"a": 4.458, "c": 8.261}, "sites": [["Sm", "2c", 0.25, 0.25, 0.2312], ["Po", "2c", 0.25, 0.25, 0.6335], ["Cl", "2a", 0.75, 0.25, 0]], "relaxed_in": "r²SCAN+rVV10", "starting_structure": "a guess, made by putting other elements into another crystal's structure, with its cell estimated from like compounds, by learned potentials and a fit to DFT's volumes"}, "ground_state": {"method": "r²SCAN+rVV10", "program": "our DFT code", "energy_above_hull_meV_per_atom": 0, "band_gap_eV": 0.55, "magnetic_order_without_4f_moments": "none"}, "notes_on_the_results": {"notes": ["The remaining notes are on the crystal's structure and ground state.", "A further run in VASP shows that spin–orbit coupling may open, close or invert a gap in the ground state."]}, "run_times": {"this_property": ["Our DFT code, HSE06 single point with band energies (6 atoms, 108 k-points, bands at 2 k-points): 72 s on 16 vCPUs (Intel Xeon)."]}}